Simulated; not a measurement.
{"property": "binding of a point defect to a dislocation", "host": "Nb", "host_structure": "bcc", "dislocation": "1/2⟨111⟩ screw dislocation", "burgers_vector": "1/2⟨111⟩, 2.83 Å long", "line": "⟨111⟩", "defect": "Ru in place of Nb", "series": ["Substitutes for Nb, and its vacancy, at the 1/2⟨111⟩ screw dislocation in Nb, by defect", "Ru in place of Nb at the dislocations of Nb, by dislocation", "Substitutional Ru at the 1/2⟨111⟩ screw dislocation in bcc elements, by host"], "definition": "The defect's energy in the perfect crystal less that at its best place found at the core, each over the same cell without it, so that a positive value means attraction. The defect is defined by the atoms added and removed, and may take any shape.", "cell": "A periodic cell of 405 atoms, 8.5 Å long along the line, has two straight dislocations of opposite sign. Each lies 20 Å from the nearest other, and the cell was strained to cancel its mean normal stresses across the line, which leaves shear stresses of up to 0.1 GPa. One dislocation takes the defect.", "method": "Plane-wave PAW DFT in our DFT code, at 0 K, with no vibrations or spin–orbit coupling. Every run has a cutoff of 330 eV (the middle of its fade, and below the program's default for many elements) and Gaussian smearing of 0.25 eV. PBEsol relaxed the structures, at its own lattice. The values in r²SCAN and RPBE are single points on those, scaled to each one's own volume. Each supercell's energy follows our DFT code's search for lower electronic states, magnetic ones included. The reference is a perfect supercell of 216 atoms with the same length along the line. Forces are under 0.02 eV/Å, with the atoms over 11 Å across the line from the defect held, on a 1×1×2 k-mesh that is shifted by a quarter step. Half-shifted meshes of 2×2×7 and 3×3×7 in the two cells, run from the same moments with no new search, change PBEsol's binding by +0.02 eV, which is added to each method's value. They also decide between places within 0.08 eV.", "search": "At the core the learned potential PET-MAD made 31 relaxations, from unlike sites and from random leaps. DFT relaxed 5 structures: the lowest of those and some sites picked for their strain or bonding. The perfect crystal was searched likewise, with 1 in DFT.", "known_errors": "This kind of calculation narrowly missed its check against measurements. r²SCAN gave 9 of 13 bindings within a factor of 1.5 (median error 18%), while H in Al, N in Fe, O in Ta and Ag in Al were 36 to 70% too weak. Differences between like cases had 13 of 16 signs right, but a median error of 53%, where 50% was allowed. That covers only the hosts Al, Fe, Ni, Cu, Ag, Ta and W. In a test with embedded-atom potentials, this cell bound a vacancy 1% more strongly in W and 7% more strongly in Fe than a cell over twice as wide. In 5 DFT repeats, a line at least half as long again changed the binding by 0.015 eV (3%) on average. In 11 random cases, a search twice as wide and from another seed changed none by over 0.03 eV (3%). On nine bindings in Al, Cu, Mo and W, eight of them in smaller cells, r²SCAN in VASP differed by 0.012 eV (2%) on average, and by at most 0.035 eV (9%). On 27 in Al, Nb and Ta it differed by 0.029 eV (4%) on average, and most for Fe, whose moments differed too: by 0.12 eV (14%) in Ta, and by 0.23 eV in Nb, where our DFT code found no binding. In 58 tests of r²SCAN, PBEsol and RPBE on small cells, these settings gave forces within 0.5% of those at 600 eV with the default cores.", "doubts": ["Some of these results are doubtful; see the notes after them."], "binding_energy_eV": {"PBEsol": -0.06, "r²SCAN": -0.04, "RPBE": -0.04}, "agreement": "All find repulsion. They span 0.02 eV, or 43% of their mean size.", "by_place": {"about": "PBEsol's binding at each unlike place that it relaxed, on the relaxations' mesh, plus the finer meshes' change of the best place's binding. So the other rows can be 0.1 eV off.", "columns": ["x from the core's middle (Å)", "y", "the clean site's volume (% over the crystal's)", "nearest atoms", "binding (eV)"], "rows": [[1.5, 8.8, -0.6, "14 Nb at 2.70–3.32 Å", -0.06], [9.7, -9.7, 0.1, "14 Nb at 2.76–3.28 Å", -0.01, "between the dislocations"], [-5.3, -2.9, 0.3, "14 Nb at 2.72–3.34 Å", -0.15], [-2.6, 1.8, 0.8, "12 Nb at 2.67–3.27 Å", -0.28], [-1.2, -0.6, 2.8, "11 Nb at 2.66–3.28 Å", -0.39]]}, "structures_in_PBEsol": {"about": "Of the main states. Atoms are given in Å from the guest, with z along the line, and at the core y normal to {110}. The crystal's nearest neighbours are 2.83 Å apart. A Löwdin charge depends on its basis, and suits only a comparison of the two places.", "clean_core": {"atoms_unlike_the_crystal's_by_common_neighbour_analysis_in_2.83_ang_of_line": {"other": 3}}, "at_the_core": {"ang_from_the_core's_middle": 8.9, "clean_site's_Voronoi_volume_percent_over_the_crystal's": -0.6, "nearest_atoms": "14 Nb at 2.70–3.32 Å", "ang_off_its_site": 0.0, "host_atoms_that_moved_over_0.3_bonds": 0, "Lowdin_charge_e": 0.15, "moment_added_to_the_cell_muB": 0.0, "atoms": ["Ru 0.00 0.00 0.00", "Nb 2.57 -0.01 0.80", "Nb -2.58 0.00 -0.78", "Nb -0.01 0.00 -2.79", "Nb 0.00 0.00 2.79", "Nb 1.28 2.30 -1.00", "Nb -1.29 2.30 1.00", "Nb -1.28 -2.30 1.01", "Nb 1.28 -2.31 -1.02", "Nb -1.31 -2.33 -1.80", "Nb 1.30 -2.34 1.79", "Nb 1.31 2.33 1.82", "Nb -1.31 2.33 -1.82", "Nb 2.61 -0.01 -2.02", "Nb -2.62 0.00 2.04"]}, "in_the_perfect_crystal": {"nearest_atoms": "14 Nb at 2.78–3.27 Å", "ang_off_its_site": 0.0, "host_atoms_that_moved_over_0.3_bonds": 0, "Lowdin_charge_e": 0.14, "moment_added_to_the_cell_muB": 0.0, "atoms": ["Ru 0.00 0.00 0.00", "Nb -1.31 -2.27 0.93", "Nb 1.31 2.27 -0.93", "Nb -2.62 0.00 -0.93", "Nb 1.31 -2.27 -0.93", "Nb 2.62 0.00 0.93", "Nb -1.31 2.27 0.93", "Nb 0.00 0.00 2.79", "Nb 0.00 0.00 -2.79", "Nb -1.33 -2.31 -1.89", "Nb 1.33 2.31 1.89", "Nb 1.33 -2.31 1.89", "Nb -1.33 2.31 -1.89", "Nb -2.66 0.00 1.89", "Nb 2.66 0.00 -1.89"]}}, "notes_on_the_results": {"doubts": ["The defect is hardly bound or is repelled, so the value is only that of the best place tried, 9 Å from the core's middle, and would tend to zero farther out."]}, "run_times": ["PBEsol relaxation of the host alone in the dipole's cell, with a search for lower electronic states, in our DFT code (405 atoms): 86 s on one H200.", "a search of a defect's sites and shapes, with the learned potential PET-MAD, 2 runs (216 to 405 atoms): 70 to 96 s each on 16 vCPUs (AMD EPYC).", "PBEsol relaxation of the defect in the dipole's cell, with a search for lower electronic states, in our DFT code, 5 runs (405 atoms): 77 to 82 s each on one H100.", "PBEsol single point of the host alone in the dipole's cell, on a finer mesh, in our DFT code (405 atoms): 27 s on one H200.", "PBEsol single point of the defect in the dipole's cell, on a finer mesh, in our DFT code (405 atoms): 29 s on one H100.", "r²SCAN single point of the defect in the dipole's cell, with a search for lower electronic states, in our DFT code (405 atoms): 129 s on one H100.", "r²SCAN single point of the host alone in the dipole's cell, with a search for lower electronic states, in our DFT code (405 atoms): 124 s on one H100.", "RPBE single point of the defect in the dipole's cell, with a search for lower electronic states, in our DFT code (405 atoms): 70 s on one H100.", "RPBE single point of the host alone in the dipole's cell, with a search for lower electronic states, in our DFT code (405 atoms): 76 s on one H200.", "PBEsol relaxation of the host alone in the perfect supercell, with a search for lower electronic states, in our DFT code (216 atoms): 707 s on 16 vCPUs (AMD EPYC).", "PBEsol relaxation of the defect in the perfect supercell, with a search for lower electronic states, in our DFT code (216 atoms): 28 s on one H100.", "PBEsol single point of the host alone in the perfect supercell, on a finer mesh, in our DFT code (216 atoms): 22 s on one H200.", "PBEsol single point of the defect in the perfect supercell, on a finer mesh, in our DFT code (216 atoms): 20 s on one H100.", "r²SCAN single point of the defect in the perfect supercell, with a search for lower electronic states, in our DFT code (216 atoms): 43 s on one H100.", "r²SCAN single point of the host alone in the perfect supercell, with a search for lower electronic states, in our DFT code (216 atoms): 1,597 s on 16 vCPUs (AMD EPYC).", "RPBE single point of the defect in the perfect supercell, with a search for lower electronic states, in our DFT code (216 atoms): 26 s on one H100.", "RPBE single point of the host alone in the perfect supercell, with a search for lower electronic states, in our DFT code (216 atoms): 891 s on 16 vCPUs (AMD EPYC)."]}